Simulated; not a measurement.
{"formula": "Ra3Sc2O5F2", "space_group": "I4/mmm", "property": "effective masses", "method": {"name": "r²SCAN without spin–orbit coupling or phonons, as the bare bands' conductivity masses, averaged over each edge's carriers at 300 K", "program": "The DFT code and BoltzTraP2 26.3.1", "known_error": "In our tests against HSE06 with spin–orbit coupling, r²SCAN's mean masses were 8% off for the electrons of 12 semiconductors and 13% off for the holes of nine, which were mostly too light."}, "notes": ["A carrier's mass is the harmonic mean over directions.", "The distance to the next band is the least at one k-point, among the states within 0.1 eV of the edge.", "Values are capped at 50 mₑ. A heavier mass is only rough, and the interpolation's noise can make it far too light.", "Coordinates of k are in the reciprocal axes of the conventional cell.", "The remaining notes are on the crystal's structure and ground state.", "Nearly all the compounds of Ra from which the hull is built are copies of like elements' compounds, so a missing competing phase is likelier than usual.", "The gap in r²SCAN is typically 20 to 30% too narrow, by our tests."], "structure": {"cell": {"a": 4.199, "c": 22.767}, "sites": [["Ra", "2a", 0, 0, 0], ["Ra", "4e", 0, 0, 0.1754], ["Sc", "4e", 0, 0, 0.4116], ["O", "2b", 0, 0, 0.5], ["O", "8g", 0, 0.5, 0.0995], ["F", "4e", 0, 0, 0.3037]], "relaxed_in": "r²SCAN", "starting_structure": "a guess, made by putting other elements into another crystal's structure, with its cell estimated from like compounds, by learned potentials and a fit to DFT's volumes"}, "values": {"electron_mass_mₑ": 0.49, "electron_masses_by_direction_mₑ": {"in the ab plane": 0.46, "along c": 0.56}, "electron_density_of_states_mass_mₑ": 0.47, "effective_density_of_conduction_states_at_300_K_per_cm3": 8.1e+18, "conduction_bottom_at": "Γ", "distance_to_the_next_conduction_band_eV": 0.4, "hole_mass_mₑ": 2.2, "hole_masses_by_direction_mₑ": {"in the ab plane": 1.5, "along c": "over 50"}, "hole_density_of_states_mass_mₑ": 4.6, "effective_density_of_valence_states_at_300_K_per_cm3": 2.5e+20, "valence_top_at": "zone-boundary point k = (0.5, 0.5, 0)", "distance_to_the_next_valence_band_eV": 0.0}, "ground_state": {"method": "r²SCAN", "program": "dft", "energy_above_hull_meV_per_atom": 0, "magnetic_order": "none"}, "notes_on_the_results": {"notes": ["Holes, whose edge lies at the zone-boundary point k = (0.5, 0.5, 0): 1.50 mₑ in the ab plane and 1800 along c, with a harmonic mean of 2.25. Their density-of-states mass, with all bands and valleys, is 4.65 mₑ. Two bands meet at the edge, to within 5 meV."]}, "run_times": {"this_property": ["r²SCAN single point with band energies, 3 runs (12 atoms, 49 k-points): from 10 s (bands at 1 k-point) to 19 s (bands at 17 k-points) on 4 vCPUs (Intel Xeon), summing to 46 s.", "r²SCAN single point with band energies, 4 runs (12 atoms, 49 k-points): from 12 s (bands at 131 k-points) to 29 s (bands at 320 k-points) on 16 vCPUs (Intel Xeon), summing to 79 s.", "BoltzTraP2, band interpolation and Boltzmann transport (12 atoms, 6 bands, 278 irreducible k-points): 14 s on 4 vCPUs (AMD EPYC).", "Together these used 25 vCPU-minutes."]}}